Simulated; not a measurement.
{"formula": "RaCe2Te3", "space_group": "P-3m1", "property": "magnetic ground state among collinear orders", "method": {"name": "r²SCAN+rVV10", "program": "dft", "known_error": "On compounds of Ce, Yb and the actinides in our tests, it told rightly whether a magnet has a net moment or is an antiferromagnet in 29 of 41, and gave moments to 30 of 43 that have no magnetic order."}, "notes": ["The moments are spins alone, and a site's is that within a sphere whose radius is about 0.4 of its atom's shortest bond.", "The values with spin–orbit coupling rest on a further run, with no atom moved and the spins started along c. All the others leave it out. A small change in Ce's spin doesn't show that the coupling matters little.", "The polarisation is averaged over about 0.1 eV.", "Nearly all the compounds of Ra from which the hull is built are copies of like elements' compounds, so a missing competing phase is likelier than usual.", "r²SCAN leaves the 4f electron of trivalent Ce at the Fermi level, which can make an insulator a metal. A partly filled 4f shell has several states in r²SCAN, and a calculation can end in one that is up to 0.1 eV per atom above the lowest.", "r²SCAN+rVV10 can give a metal moments that are too large, or that the real one lacks, and can choose the wrong order.", "The moment on Ce is the spin alone, without the orbital moment, which opposes the spin and is usually larger."], "caution": "Some of these results are doubtful; see the notes after them.", "values": {"magnetic_order": "ferromagnetic", "kind_of_order_is_decided_in_this_method": false, "net_moment_μB_per_formula_unit": 2.62, "magnetisation_T": 0.14, "site_moments_μB": {"Ce": 1.18}, "spin_polarisation_at_fermi_level_percent": 55, "with_spin_orbit": {"sizes_of_spin_moments_μB": {"Ce": 1.13}, "net_spin_moment_μB_per_formula_unit": 2.45}, "without_it_on_the_same_k_points": {"sizes_of_spin_moments_μB": {"Ce": 1.14}, "net_spin_moment_μB_per_formula_unit": 2.47}, "list_of_orders": [{"order": "spins opposed in none of the Ce–Ce pairs at 4.47 Å, none at 6.45 Å and all at 8.70 Å", "energy_meV_per_magnetic_atom": -0.5}, {"order": "parallel spins", "energy_meV_per_magnetic_atom": 0}, {"order": "spins opposed in 2/3 of the Ce–Ce pairs at 4.47 Å, none at 6.45 Å and 2/3 at 8.70 Å", "energy_meV_per_magnetic_atom": 3.4}, {"order": "spins opposed in 2/3 of the Ce–Ce pairs at 4.47 Å, none at 6.45 Å and 1/3 at 8.70 Å", "energy_meV_per_magnetic_atom": 7.8}, {"order": "spins opposed in 1/3 of the Ce–Ce pairs at 4.47 Å, all at 6.45 Å and 2/3 at 8.70 Å", "energy_meV_per_magnetic_atom": 10.6}]}, "structure": {"cell": {"a": 4.668, "c": 11.716}, "sites": [["Ra", "1a", 0, 0, 0], ["Ce", "2d", "1/3", "2/3", 0.3506], ["Te", "1b", 0, 0, 0.5], ["Te", "2d", "1/3", "2/3", 0.806]], "relaxed_in": "r²SCAN+rVV10", "starting_structure": "a guess, made by putting other elements into a known structure and scaling its cell"}, "ground_state": {"method": "r²SCAN+rVV10", "program": "dft", "energy_above_hull_meV_per_atom": 32}, "notes_on_the_results": {"notes": ["By their coarse meshes of k-points, the list's energies can be several meV off.", "The magnetic order is undecided, since the lowest states are too close to rank with confidence. One of them has opposed spins and no net moment, and the values are for another. The pairs that Te bridges at over 140° are Ce–Te–Ce at 6.43 Å (180°).", "This is the lowest state found from 14 collinear starts. The list's distances and energies, per Ce, are from rougher runs with fewer k-points, on the structure relaxed from parallel spins. With the two compared states relaxed and with the full k-points, the best other state lies 1.2 meV per Ce higher. The list leaves out further states, from +27 up."]}}